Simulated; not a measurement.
{"series": "Pairs of an interstitial H with a defect between the sites in wurtzite AlN, at the charge -2", "what_changes": "the partner", "about": "These values are gathered from the members' own records, and the series may have further members that aren't given here. A pair of members is compared in the methods that have both. The methods disagree on it if two put it in opposite orders, each by more than any stated margin, and it's otherwise too close to tell if one is within that margin. Signs are counted likewise. A percentage is null where the mean size is within the margin. Agreement between methods doesn't show that they're right.", "quantities": [{"quantity": "the relaxation volume with the Fermi level tied to the valence band's edge, in Å³", "methods_and_checks": ["Plane-wave PAW DFT, from supercells' stresses, with each method on its own lattice. Against measurements, and as a share of their mean size, HSE06 missed the volumes of 12 dopants in Si, Ge, GaAs and diamond by 20% on average, the pressure shifts of 16 levels in Si, Ge, GaAs and InP by 19%, and the traceless dipoles of 6 defects in Si and diamond by 26%, with every clear sign right. Most of those levels' shifts are largely the band's own. No other host was checked, and so no oxide or nitride."], "members": [{"member": "an interstitial H", "note": "In the search this pair lay above its separated parts at every Fermi level, so it isn't bound, and would last only while they can't move.", "HSE06": 8.2, "DD-r²SCAN": 8.2, "r²SCAN": 8.1}, {"member": "an interstitial N", "HSE06": 13.1, "DD-r²SCAN": 13.0, "r²SCAN": 13.1}], "agreement": {"margin": 0.7, "all methods": {"on_each_member's_sign": {"agree": 2, "disagree": 0}, "on_each_pair's_order": {"agree": 1, "disagree": 0}}, "DD-r²SCAN against HSE06": {"on_each_member's_sign": {"agree": 2, "disagree": 0}, "on_each_pair's_order": {"agree": 1, "disagree": 0}, "mean_difference": -0.05, "mean_absolute_difference_as_percent_of_the_mean_size": 0.5, "mean_absolute_difference_in_changes_between_members_as_percent_of_their_mean_size": 2.0}, "r²SCAN against HSE06": {"on_each_member's_sign": {"agree": 2, "disagree": 0}, "on_each_pair's_order": {"agree": 1, "disagree": 0}, "mean_difference": -0.05, "mean_absolute_difference_as_percent_of_the_mean_size": 0.5, "mean_absolute_difference_in_changes_between_members_as_percent_of_their_mean_size": 2.0}}}]}